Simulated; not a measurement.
{"material": "amorphous Al₄₆Si₄₄Ti₁₀ oxide", "family": "silicate, aluminate and oxynitride glasses", "design": {"Al": 46, "Mg": 0, "Sr": 0, "La": 0, "Y": 0, "Sc": 0, "Ta": 0, "Ti": 10, "nitrogen": 0}, "nominal_atomic_percent": {"Al": 16.61, "Si": 15.88, "Ti": 3.61, "O": 63.9}, "method": "One small cell of this glass, which a learned potential quenched from the melt. r²SCAN in the DFT code relaxed the atoms without spin, in a cell whose volume the potential had set, and HSE06 was run on the result. A gap lies between a cell's highest filled and lowest empty levels at Γ, so tail and defect states count. The formation energy is from the elements' crystals and O₂ and N₂ molecules, with no correction. The quench is many orders of magnitude faster than any real melt's, and the glass has no hydrogen or pores, so a deposited film may be denser or lighter. This composition may crystallise or unmix when it is really melted.", "check_against_measurements": "None of these values has been checked against measurements.", "atoms_in_the_cell": {"Al": 14, "O": 53, "Si": 13, "Ti": 3}, "shows_crystalline_order": false, "formation_energy_ev_per_atom": -3.035, "r2scan_gap_ev": 3.947, "hse06_gap_ev": 5.327, "relaxation": {"converged": true, "steps": 8, "energy_change_ev": -0.087, "largest_force_left_ev_per_angstrom": 0.056}, "structure_from_the_learned_potential": {"cubic_cell_side_angstrom": 10.433, "positions_angstrom": {"Al": [[4.568, 2.616, 2.248], [1.806, 9.134, 6.569], [6.096, 0.285, 0.822], [4.768, 8.971, 7.744], [4.453, 5.941, 6.612], [8.932, 9.2, 3.965], [5.693, 1.03, 4.139], [6.985, 6.974, 8.032], [6.394, 8.03, 0.088], [10.271, 2.184, 9.186], [6.519, 7.195, 3.164], [10.356, 10.197, 2.004], [2.526, 0.559, 8.42], [1.797, 8.263, 3.446]], "O": [[10.098, 1.656, 5.105], [7.394, 9.599, 0.137], [9.069, 0.402, 3.082], [1.897, 6.587, 3.403], [6.227, 2.604, 7.707], [0.592, 4.738, 2.033], [1.452, 1.446, 9.589], [4.371, 2.385, 4.092], [5.283, 4.163, 2.056], [8.995, 9.229, 8.408], [7.591, 8.52, 3.186], [5.7, 1.168, 2.319], [0.46, 8.147, 6.897], [6.112, 6.768, 1.432], [1.972, 5.018, 10.234], [9.943, 9.504, 0.487], [5.025, 5.266, 10.101], [3.041, 9.338, 7.845], [7.397, 5.785, 3.7], [5.131, 9.185, 0.863], [2.659, 8.73, 5.008], [5.684, 7.945, 8.826], [4.066, 4.554, 5.668], [5.775, 1.389, 10.003], [3.304, 6.127, 7.894], [7.628, 6.889, 9.708], [4.923, 7.534, 3.806], [5.679, 10.418, 7.721], [9.881, 5.916, 0.025], [0.177, 8.921, 3.265], [7.297, 1.354, 4.697], [8.742, 3.065, 3.319], [0.006, 5.108, 4.494], [8.064, 3.995, 5.814], [10.258, 3.42, 10.347], [3.241, 7.618, 0.016], [3.29, 2.243, 1.159], [2.94, 10.276, 0.011], [3.8, 1.681, 8.247], [8.264, 7.277, 6.952], [2.818, 9.016, 2.281], [1.396, 0.441, 6.882], [2.424, 4.05, 3.671], [6.085, 5.635, 7.268], [4.705, 7.819, 6.323], [4.931, 10.056, 4.781], [8.963, 1.117, 9.558], [1.139, 0.935, 1.794], [7.477, 4.688, 0.66], [0.115, 2.6, 7.525], [8.314, 4.666, 8.608], [2.16, 2.569, 5.726], [9.006, 9.421, 5.662]], "Si": [[4.367, 8.578, 4.86], [0.515, 4.74, 0.444], [3.275, 3.405, 4.886], [8.868, 9.98, 9.83], [8.409, 5.468, 10.02], [5.378, 1.407, 8.442], [2.192, 1.222, 0.647], [1.246, 5.146, 3.43], [3.492, 8.956, 0.851], [5.951, 5.144, 1.006], [0.778, 1.888, 6.264], [9.307, 8.515, 6.962], [8.773, 1.658, 4.123]], "Ti": [[7.169, 4.064, 7.33], [3.379, 5.97, 9.649], [8.667, 4.647, 4.228]]}}, "structure_relaxed_by_dft": {"cubic_cell_side_angstrom": 10.433, "positions_angstrom": {"Al": [[4.552, 2.629, 2.234], [1.801, 9.12, 6.563], [6.095, 0.302, 0.802], [4.764, 8.957, 7.759], [4.444, 5.913, 6.654], [8.916, 9.218, 3.959], [5.676, 1.023, 4.132], [6.99, 6.952, 8.04], [6.415, 8.034, 0.094], [10.282, 2.188, 9.179], [6.555, 7.183, 3.168], [10.367, 10.222, 2.005], [2.526, 0.606, 8.351], [1.786, 8.251, 3.444]], "O": [[10.063, 1.681, 5.095], [7.391, 9.619, 0.109], [9.049, 0.421, 3.069], [1.877, 6.574, 3.4], [6.238, 2.583, 7.673], [0.538, 4.724, 2.05], [1.46, 1.411, 9.575], [4.356, 2.386, 4.089], [5.309, 4.168, 2.085], [9.026, 9.225, 8.406], [7.575, 8.548, 3.165], [5.675, 1.167, 2.31], [0.441, 8.142, 6.848], [6.128, 6.759, 1.437], [1.974, 5.022, 10.279], [9.938, 9.516, 0.5], [4.998, 5.242, 10.119], [3.038, 9.365, 7.837], [7.489, 5.809, 3.706], [5.152, 9.181, 0.875], [2.671, 8.693, 5.01], [5.69, 7.928, 8.834], [4.039, 4.552, 5.682], [5.754, 1.421, 10.0], [3.309, 6.145, 7.933], [7.643, 6.889, 9.714], [4.954, 7.501, 3.827], [5.689, 10.396, 7.761], [9.881, 5.907, 0.034], [0.178, 8.945, 3.27], [7.277, 1.341, 4.698], [8.698, 3.077, 3.304], [0.026, 5.067, 4.522], [8.07, 3.95, 5.826], [10.276, 3.408, 10.356], [3.245, 7.627, 0.039], [3.276, 2.293, 1.128], [2.996, 10.294, 0.057], [3.816, 1.706, 8.197], [8.238, 7.296, 6.935], [2.849, 9.008, 2.313], [1.384, 0.445, 6.844], [2.442, 4.053, 3.636], [6.085, 5.608, 7.279], [4.715, 7.807, 6.333], [4.933, 10.042, 4.795], [8.969, 1.126, 9.543], [1.156, 0.954, 1.789], [7.475, 4.68, 0.655], [0.111, 2.601, 7.518], [8.304, 4.68, 8.603], [2.132, 2.589, 5.711], [8.981, 9.427, 5.653]], "Si": [[4.382, 8.556, 4.862], [0.51, 4.735, 0.458], [3.254, 3.409, 4.873], [8.882, 9.988, 9.818], [8.411, 5.462, 10.024], [5.383, 1.405, 8.429], [2.208, 1.224, 0.637], [1.235, 5.128, 3.435], [3.512, 8.964, 0.876], [5.949, 5.135, 1.004], [0.752, 1.899, 6.244], [9.294, 8.523, 6.951], [8.741, 1.676, 4.11]], "Ti": [[7.176, 4.044, 7.331], [3.366, 5.978, 9.685], [8.691, 4.628, 4.256]]}}, "run_times": ["a learned potential's quench at 7 K/ps in LAMMPS, 4 melts to a run, 4 runs (399 atoms): 3,290 to 4,289 s each on 4 vCPUs (AMD EPYC).", "a learned potential's quench of 6 small cells in LAMMPS (83 atoms): 273 s on 4 vCPUs (AMD EPYC).", "r²SCAN relaxation, 6 runs (78 to 83 atoms): 34 to 108 s each on 16 vCPUs (Intel Xeon).", "r²SCAN single point, 6 runs (78 to 83 atoms): 7 to 18 s each on 16 vCPUs (Intel Xeon).", "HSE06 single point, 6 runs (78 to 83 atoms): 26 to 40 s each on 16 vCPUs (Intel Xeon)."]}